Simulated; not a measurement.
{"property": "energy of slip along a plane", "host": "Ta", "host_structure": "bcc", "slip": "slip by [0 0 1] on (1 0 0)", "series": ["The slip by [0 0 1] on (1 0 0) in bcc crystals", "Slip in bcc Ta"], "definition": "It's the generalised stacking-fault energy: the excess over the perfect crystal, for each unit of area, as the crystal above a plane slips on that below. Its highest value is the unstable fault energy, and isn't a dislocation's Peierls barrier. On the straight path the atoms and the cell relax only along the normal. Its second half mirrors its first. No atom relaxes along the vector, and the plane keeps its smallest cell, so a lower route may exist.", "method": "r²SCAN, with plane waves and PAW, in a leaning periodic cell of 13 atoms with no vacuum, and one slip plane in its 21 Å. The learned potential PET-MAD mapped 143 shifts, up to 1.2 Å to either side of the straight path. It found no route over 4% lower, and r²SCAN's top fell by under 2% when it was shaken and freed sideways. The plane waves faded out smoothly about a cutoff of 330 eV, with Gaussian smearing of 0.2 eV, and energies are taken to zero width. It was relaxed on 14×14×2 (generalised) k-points, and its energy is on 26×26×4 (generalised). The DFT code's search for lower electronic states ran on each final structure, and included magnetic ones. PBEsol, RPBE and LDA repeated the highest points as single points on r²SCAN's structures, at 300, 300 and 300 eV. The structures were scaled by 0.993 for PBEsol, 1.010 for RPBE and 0.984 for LDA, which brings the pure host to that functional's own volume. There is no spin–orbit coupling, and no vibration or temperature. Neighbours are listed out to 3.49 Å, or to 1.22 times the nearest one's distance if that is more.", "known_errors": "The energy of slip hasn't been checked against measurements. Cells half as long again moved six curves' tops by 0.3% on average. A search on a wider grid, with about four times the points, found no lower unbroken path for any of 20 curves drawn at random.", "geometry_r2SCAN": {"vector_in_the_printed_cells_ang": [-3.305, 0.0, 0.0], "its_length_ang": 3.305, "gap_between_the_atomic_planes_ang": 1.653}, "straight_path": {"highest_energy_mJ_per_m2": {"r2SCAN": 2544, "PBEsol": 2502, "RPBE": 2323, "LDA": 2500}, "agreement": "The methods agree on the sign. They span 221, or 9% of their mean size.", "its_share_of_the_vector": 0.5, "steepest_slope_r2SCAN_GPa": 24.85, "curve_r2SCAN": {"share_of_the_vector": [0.083, 0.167, 0.25, 0.333, 0.417, 0.5], "energy_mJ_per_m2": [208, 746, 1420, 2023, 2414, 2544], "restoring_stress_GPa": [14.56, 23.44, 24.64, 18.79, 9.67, 0.0], "expansion_along_the_normal_ang": [0.03, 0.08, 0.16, 0.24, 0.28, 0.29], "shortest_distance_across_the_plane_ang": ["Ta–Ta 2.74", "Ta–Ta 2.67", "Ta–Ta 2.66", "Ta–Ta 2.68", "Ta–Ta 2.71", "Ta–Ta 2.73"]}, "at_the_highest_point_r2SCAN": {"on_the_coarser_mesh_mJ_per_m2": 2555, "nearest_inequivalent_atoms": [{"element": "Ta", "height_ang": -4.26, "neighbours_ang": "4 Ta at 2.864, 4 Ta at 2.871, 1 Ta at 3.179, 4 Ta at 3.305, 1 Ta at 3.315", "bader_charge_e": 0.08}, {"element": "Ta", "height_ang": -2.61, "neighbours_ang": "4 Ta at 2.790, 4 Ta at 2.864, 4 Ta at 3.305, 1 Ta at 3.322", "bader_charge_e": 0.02}, {"element": "Ta", "height_ang": -1.08, "neighbours_ang": "2 Ta at 2.725, 4 Ta at 2.790, 1 Ta at 3.179, 4 Ta at 3.305", "bader_charge_e": -0.11}], "cell_ang": [[3.305, 0.0, 0.0], [0.0, 3.305, 0.0], [0.0, -1.653, 21.771]], "atoms_ang": ["Ta 1.653 1.653 0.889", "Ta 0.000 0.000 2.540", "Ta 1.653 1.653 4.188", "Ta 0.000 0.000 5.855", "Ta 1.653 1.653 7.510", "Ta 0.000 0.000 9.034", "Ta 0.000 1.653 11.202", "Ta 1.653 0.000 12.726", "Ta 0.000 1.653 14.381", "Ta 1.653 0.000 16.048", "Ta 0.000 1.653 17.696", "Ta 1.653 0.000 19.347", "Ta 0.000 1.653 21.003"]}}, "perfect_crystal_r2SCAN": {"space_group": "Im-3m (229)", "unstrained_cell_to_which_the_indices_refer": {"a_ang": 3.305, "b_ang": 3.305, "c_ang": 3.305, "alpha": 90.0, "beta": 90.0, "gamma": 90.0}, "bulk_modulus_at_fixed_shape_and_sites_GPa": 200, "atoms": [{"element": "Ta", "neighbours_ang": "8 Ta at 2.862, 6 Ta at 3.305", "bader_charge_e": 0.0}]}, "run_times": ["r²SCAN relaxation of the perfect crystal, in the DFT code (1 atoms): 18 s on 8 vCPUs (AMD EPYC).", "a search of paths of slip on the learned potential PET-MAD (8 atoms): 23 s on 16 vCPUs (AMD EPYC).", "r²SCAN single points of the perfect crystal, in the DFT code (13 atoms): 232 s on 8 vCPUs (AMD EPYC).", "r²SCAN relaxations and single points along a slip, in the DFT code, 2 runs (13 atoms): 859 to 1,228 s each on 16 vCPUs (AMD EPYC, Intel Xeon).", "PBEsol search for the perfect crystal's volume, in the DFT code (1 atoms): 7 s on 8 vCPUs (AMD EPYC).", "PBEsol single points on r²SCAN's structures, in the DFT code (13 atoms): 93 s on 16 vCPUs (AMD EPYC).", "RPBE search for the perfect crystal's volume, in the DFT code (1 atoms): 6 s on 8 vCPUs (AMD EPYC).", "RPBE single points on r²SCAN's structures, in the DFT code (13 atoms): 151 s on 16 vCPUs (Intel Xeon 6975P-C).", "LDA search for the perfect crystal's volume, in the DFT code (1 atoms): 16 s on 8 vCPUs (Intel Xeon).", "LDA single points on r²SCAN's structures, in the DFT code (13 atoms): 326 s on 16 vCPUs (Intel Xeon Platinum 8488C)."]}